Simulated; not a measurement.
{"material": "Fm-3m Al(100) on P-42₁m AgYTe₂(001)", "family": "metals on semiconductors and insulators", "design": {"substrate": "AgYTe2", "film": "Al", "fit": 1}, "method": "One abrupt interface between two stoichiometric slabs in vacuum, at 0 K, with the film strained to the substrate. Each crystal was relaxed beforehand in r²SCAN+rVV10 in VASP. The learned potential PET-MAD ranked its faces and endings, and with D3 chose the arrangement, and but for a ferromagnet set the film's thinning and inner displacements and each slab's far face, which DFT holds as they are. r²SCAN+rVV10 in our DFT code (PAW, 480 eV, dipole correction) relaxed up to 6 Å on each side of the interface, and the same atoms of each slab alone, for up to three pairs of endings. The values are those of the pair with the highest work of separation less what its two cuts cost in the potential. Band edges are those of the unstrained bulk crystals in HSE06, plus any spin–orbit shift from r²SCAN in VASP, lined up by the atoms' potentials in each slab's middle, and followed to the interface along any field there.", "check_against_measurements": {"summary": "The barriers were compared with published measurements on 249 pairs, whatever face was measured and with a pair's two barriers related by its measured gap, and were 0.45 eV off for electrons and 0.53 for holes (root mean square), with the largest misses on wide gaps. Their differences between two substrates under one metal beat predicting none, though for electrons only narrowly without the gaps of over 5 eV, but those between two metals on one substrate didn't: they were 0.44 eV off against 0.38, though 70% of those measured at 0.2 eV or more had the right sign. The works were compared with those of 62 pairs, mostly from liquid drops on ceramics or glass and then raised by 28% (the median by which the solid metals' calculated surface energies exceed their liquids' measured surface tensions), and were 0.76 J/m² too high on average, most of all on nitrides, SiC and diamond, and their differences were worse than predicting none (1.04 against 0.54 J/m²). The dipole is unchecked. Where two metals' barriers were calculated to differ by 0.65 eV or more, the measured difference was typically a third of that, so a ranking of metals is the calculation's, and may not hold in real contacts. The 25 electron barriers that were calculated at 0.6 eV or less, with 1.5 eV or more for holes, were 0.5 eV too low on average. About a fifth of the library was added after this comparison: most of its magnets, ordered alloys and semimetals, every crystal of over 24 atoms, and those with Pr, Nd or a noble gas. Eleven electron barriers with those metals, seven of them Cr's, were then 0.77 eV off, or 0.43 without Cr on BN, which was 2.2 eV too low. Three more were stopped unfinished.", "properties": {"electron barrier": {"bar": "missed, with an error in a change of substrate of 0.63 eV, against a bar of 0.40 and 1.31 for predicting no change", "least_change_taken_as_resolved": "0.65 eV"}, "hole barrier": {"bar": "missed, with an error in a change of substrate of 0.80 eV, against a bar of 0.40 and 1.71 for predicting no change", "least_change_taken_as_resolved": "0.8 eV"}}, "failed": {"a barrier's change between two metals on one substrate": "an error of 0.44 eV, against a bar of 0.40 and 0.38 for predicting no change", "work of separation": "an error in a change of 1.04 J/m², against a bar of 0.45 and 0.54 for predicting no change"}}, "warnings": ["Nothing tests whether the two crystals would react, or whether this interface could be grown. Other faces, endings or oxygen contents can give very different values."], "caution": "Some of these results are doubtful; see the notes after them.", "substrate": {"formula": "AgYTe2", "space_group": "P-42_1m", "lattice_lengths_A": [7.124, 7.124, 4.634], "face": "(001)", "cells_in_the_ending": 1, "outer_planes_before_relaxing": "Te₂, Y at 0.4 Å, Ag₂ at 1.3 Å, Y at 2.3 Å", "hse06_gap_eV": 1.44, "spin_orbit_coupling_included": true, "bare_ionisation_energy_eV": 5.11, "bare_electron_affinity_eV": 3.67}, "film": {"formula": "Al", "space_group": "Fm-3m", "lattice_lengths_A": [3.978, 3.978, 3.978], "face": "(100)", "cells_in_the_ending": 1, "outer_planes_before_relaxing": "Al, Al at 2.0 Å", "bare_work_function_eV": 4.29}, "fit": "13 cells of Al(100) on 2 of AgYTe₂(001), with [05-1] along [110], in 101.5 Å² and 158 atoms; the film is strained by −0.7% and −0.7% in the plane and +0.9% along its normal", "values": {"electron_barrier_eV": 0.49, "hole_barrier_eV": 0.95, "work_of_separation_J_per_m2": 0.54, "shortest_distance_across_A": 2.83, "interface_dipole_eV": 0.13}, "standard_errors": {}, "definitions": {"electron_barrier_eV": "The substrate's conduction edge less the Fermi level.", "hole_barrier_eV": "The Fermi level less the substrate's valence edge.", "work_of_separation_J_per_m2": "The energy to part the interface into two relaxed slabs, with the film still strained.", "shortest_distance_across_A": "The shortest distance between an atom of the substrate and one of the film.", "interface_dipole_eV": "How far joining raises the film's levels against the substrate's, from where a common vacuum level puts them."}, "search": ["the learned potential PET-MAD, with D3's dispersion, relaxed 32 placings, and has a work of separation of 0.63 J/m² for this one", "AgYTe₂ ends, before relaxing and in one cell of its face, in Te₂, Y at 0.4 Å, Ag₂ at 1.3 Å, Y at 2.3 Å"], "other_endings": [], "bonding": "shortest distance across 2.83 Å (Al–Te, the film's atom first); contacts within 1.17 times their covalent radii and 0.7 Å of both atoms' shortest: Al–Te 3.9 per nm² at 2.83–2.96 Å, Al–Y 5.9 per nm² at 3.07–3.60 Å", "structure": {"cell_A": [[7.124, 7.124, 0.0], [-7.124, 7.124, 0.0], [0.0, 0.0, 48.0]], "symbols": "Te Te Y Ag Ag Y Te Te Te Te Y Ag Ag Y Te Te Te Te Y Ag Ag Y Te Te Te Te Y Ag Ag Y Te Te Te Te Y Ag Ag Y Te Te Te Te Y Ag Ag Y Te Te Te Te Y Ag Ag Y Te Te Te Te Y Ag Ag Y Te Te Te Te Y Ag Ag Y Te Te Te Te Y Ag Ag Y Te Te Al Al Al Al Al Al Al Al Al Al Al Al Al Al Al Al Al Al Al Al Al Al Al Al Al Al Al Al Al Al Al Al Al Al Al Al Al Al Al Al Al Al Al Al Al Al Al Al Al Al Al Al Al Al Al Al Al Al Al Al Al Al Al Al Al Al Al Al Al Al Al Al Al Al Al Al Al Al", "substrate_atoms": 80, "positions_from_the_learned_potential_A": [[-5.11, 8.68, 7.07], [5.11, 5.59, 7.07], [-0.0, 3.57, 7.93], [0.0, 0.0, 8.43], [3.56, 3.57, 8.43], [-3.56, 7.13, 9.24], [1.51, 5.08, 9.9], [-1.52, 9.18, 9.9], [-5.0, 8.57, 11.77], [5.0, 5.68, 11.77], [-0.0, 3.56, 12.16], [0.0, 0.0, 13.09], [3.56, 3.56, 13.09], [-3.56, 7.12, 14.03], [1.44, 5.0, 14.42], [-1.44, 9.24, 14.42], [-5.0, 8.57, 16.4], [5.0, 5.68, 16.4], [-0.0, 3.56, 16.79], [0.0, 0.0, 17.73], [3.56, 3.56, 17.73], [-3.56, 7.12, 18.66], [1.44, 5.0, 19.05], [-1.44, 9.24, 19.05], [-5.0, 8.57, 21.04], [5.0, 5.68, 21.04], [-0.0, 3.56, 21.42], [0.0, 0.0, 22.36], [3.56, 3.56, 22.36], [-3.56, 7.12, 23.3], [1.46, 5.01, 23.67], [-1.46, 9.24, 23.67], [-4.96, 8.49, 25.76], [4.92, 5.74, 25.79], [0.04, 3.52, 25.94], [7.09, 7.11, 26.99], [3.52, 3.56, 26.95], [-3.42, 6.99, 28.01], [1.36, 4.98, 28.25], [-1.43, 9.28, 28.24], [2.02, 8.68, 7.07], [-2.01, 5.59, 7.07], [-0.0, 10.69, 7.93], [0.0, 7.13, 8.43], [-3.56, 3.57, 8.43], [3.56, 7.13, 9.24], [1.51, 12.2, 9.9], [-1.52, 2.05, 9.9], [2.12, 8.57, 11.77], [-2.12, 5.68, 11.77], [-0.0, 10.69, 12.16], [-0.0, 7.12, 13.09], [3.56, 10.69, 13.09], [3.56, 7.12, 14.03], [1.44, 12.13, 14.42], [-1.44, 2.12, 14.42], [2.12, 8.57, 16.4], [-2.12, 5.68, 16.4], [-0.0, 10.69, 16.79], [-0.0, 7.12, 17.73], [3.56, 10.69, 17.73], [3.56, 7.12, 18.66], [1.44, 12.13, 19.05], [-1.44, 2.12, 19.05], [2.12, 8.57, 21.04], [-2.12, 5.68, 21.04], [-0.0, 10.69, 21.42], [-0.0, 7.12, 22.36], [3.56, 10.69, 22.36], [3.56, 7.12, 23.3], [1.45, 12.14, 23.67], [-1.45, 2.1, 23.67], [2.12, 8.6, 25.69], [-2.08, 5.66, 25.64], [-0.04, 10.73, 25.95], [0.01, 7.14, 26.9], [-3.56, 3.58, 26.97], [3.43, 7.24, 28.15], [1.42, 12.1, 28.25], [-1.41, 2.16, 28.24], [-5.07, 5.79, 40.93], [-3.43, 4.69, 38.89], [-5.07, 5.79, 36.86], [-3.43, 4.69, 34.84], [-5.08, 5.76, 32.8], [-3.37, 4.73, 30.78], [-2.88, 9.08, 40.93], [-1.24, 7.98, 38.89], [-2.88, 9.08, 36.86], [-1.23, 7.99, 34.83], [-2.87, 9.09, 32.82], [-1.25, 7.89, 30.79], [-5.62, 8.53, 40.93], [-3.98, 7.43, 38.89], [-5.62, 8.53, 36.86], [-3.98, 7.43, 34.85], [-5.62, 8.54, 32.89], [-3.99, 7.44, 30.95], [-0.69, 12.37, 40.93], [0.96, 11.27, 38.89], [-0.69, 12.37, 36.86], [0.96, 11.26, 34.82], [-0.7, 12.38, 32.83], [0.91, 11.22, 30.85], [3.7, 4.69, 40.93], [-1.78, 10.72, 38.89], [3.7, 4.7, 36.86], [-1.77, 10.72, 34.83], [3.71, 4.71, 32.84], [-1.83, 10.73, 30.8], [0.96, 4.15, 40.93], [2.6, 3.05, 38.89], [0.96, 4.15, 36.86], [2.61, 3.06, 34.85], [0.96, 4.16, 32.79], [2.58, 3.01, 30.82], [-1.78, 3.6, 40.93], [-0.14, 2.5, 38.89], [-1.78, 3.6, 36.86], [-0.15, 2.51, 34.83], [-1.78, 3.59, 32.78], [-0.11, 2.5, 30.79], [5.89, 7.98, 40.93], [-6.72, 6.89, 38.89], [5.89, 7.98, 36.86], [-6.72, 6.88, 34.84], [5.88, 8.0, 32.79], [-6.71, 6.92, 30.85], [3.15, 7.43, 40.93], [4.79, 6.34, 38.89], [3.15, 7.44, 36.86], [4.8, 6.35, 34.86], [3.15, 7.46, 32.86], [4.83, 6.31, 30.8], [0.41, 6.89, 40.93], [2.05, 5.79, 38.89], [0.41, 6.89, 36.86], [2.04, 5.79, 34.82], [0.41, 6.88, 32.79], [2.13, 5.83, 30.85], [-2.33, 6.34, 40.93], [-0.69, 5.24, 38.89], [-2.33, 6.34, 36.86], [-0.68, 5.24, 34.84], [-2.33, 6.31, 32.87], [-0.71, 5.26, 30.74], [2.6, 10.17, 40.93], [4.24, 9.08, 38.89], [2.6, 10.18, 36.86], [4.25, 9.09, 34.83], [2.58, 10.17, 32.81], [4.17, 9.07, 30.8], [-0.14, 9.63, 40.93], [1.5, 8.53, 38.89], [-0.14, 9.63, 36.86], [1.5, 8.53, 34.85], [-0.16, 9.59, 32.78], [1.54, 8.5, 30.73]], "relaxed_positions_A": [[-5.11, 8.68, 7.07], [5.11, 5.59, 7.07], [-0.0, 3.57, 7.93], [0.0, 0.0, 8.43], [3.56, 3.57, 8.43], [-3.56, 7.13, 9.24], [1.51, 5.08, 9.9], [-1.52, 9.18, 9.9], [-5.0, 8.57, 11.77], [5.0, 5.68, 11.77], [0.0, 3.56, 12.16], [0.0, 0.0, 13.09], [3.56, 3.56, 13.09], [-3.56, 7.12, 14.03], [1.44, 5.0, 14.42], [-1.44, 9.24, 14.42], [-5.0, 8.57, 16.4], [5.0, 5.68, 16.4], [0.0, 3.56, 16.79], [0.0, 0.0, 17.73], [3.56, 3.56, 17.73], [-3.56, 7.12, 18.66], [1.44, 5.0, 19.05], [-1.44, 9.24, 19.05], [-5.0, 8.57, 21.04], [5.0, 5.68, 21.04], [0.0, 3.56, 21.42], [0.0, 0.0, 22.36], [3.56, 3.56, 22.36], [-3.56, 7.12, 23.3], [1.47, 5.0, 23.66], [-1.46, 9.25, 23.66], [-4.93, 8.46, 25.79], [4.9, 5.76, 25.81], [0.07, 3.5, 25.94], [7.11, 7.09, 27.0], [3.5, 3.57, 26.96], [-3.38, 6.94, 27.99], [1.36, 5.04, 28.19], [-1.46, 9.28, 28.21], [2.02, 8.68, 7.07], [-2.01, 5.59, 7.07], [-0.0, 10.69, 7.93], [0.0, 7.13, 8.43], [-3.56, 3.57, 8.43], [3.56, 7.13, 9.24], [1.51, 12.2, 9.9], [-1.52, 2.05, 9.9], [2.12, 8.57, 11.77], [-2.12, 5.68, 11.77], [0.0, 10.69, 12.16], [0.0, 7.12, 13.09], [3.56, 10.69, 13.09], [3.56, 7.12, 14.03], [1.44, 12.13, 14.42], [-1.44, 2.12, 14.42], [2.12, 8.57, 16.4], [-2.12, 5.68, 16.4], [0.0, 10.69, 16.79], [0.0, 7.12, 17.73], [3.56, 10.69, 17.73], [3.56, 7.12, 18.66], [1.44, 12.13, 19.05], [-1.44, 2.12, 19.05], [2.12, 8.57, 21.04], [-2.12, 5.68, 21.04], [0.0, 10.69, 21.42], [0.0, 7.12, 22.36], [3.56, 10.69, 22.36], [3.56, 7.12, 23.3], [1.44, 12.15, 23.66], [-1.44, 2.1, 23.66], [2.11, 8.62, 25.65], [-2.06, 5.64, 25.6], [-0.06, 10.74, 25.96], [-0.0, 7.18, 26.88], [-3.51, 3.57, 26.92], [3.4, 7.31, 28.15], [1.46, 12.07, 28.2], [-1.38, 2.15, 28.21], [-5.07, 5.79, 40.93], [-3.43, 4.7, 38.89], [-5.07, 5.79, 36.86], [-3.42, 4.69, 34.87], [-5.08, 5.78, 32.85], [-3.38, 4.74, 30.84], [-2.88, 9.08, 40.93], [-1.24, 7.98, 38.89], [-2.88, 9.08, 36.86], [-1.23, 7.99, 34.86], [-2.87, 9.09, 32.86], [-1.25, 7.92, 30.84], [-5.62, 8.53, 40.93], [-3.98, 7.44, 38.89], [-5.62, 8.53, 36.86], [-3.98, 7.44, 34.88], [-5.62, 8.55, 32.91], [-3.99, 7.45, 30.96], [-0.69, 12.37, 40.93], [0.95, 11.27, 38.89], [-0.69, 12.37, 36.86], [0.96, 11.27, 34.86], [-0.7, 12.37, 32.88], [0.93, 11.27, 30.86], [3.69, 4.69, 40.93], [-1.79, 10.72, 38.89], [3.7, 4.7, 36.86], [-1.78, 10.72, 34.87], [3.71, 4.71, 32.87], [-1.8, 10.75, 30.86], [0.95, 4.15, 40.93], [2.6, 3.05, 38.89], [0.96, 4.15, 36.86], [2.6, 3.06, 34.88], [0.96, 4.16, 32.83], [2.6, 3.02, 30.88], [-1.79, 3.6, 40.93], [-0.14, 2.5, 38.89], [-1.78, 3.6, 36.86], [-0.14, 2.5, 34.87], [-1.78, 3.6, 32.83], [-0.11, 2.51, 30.84], [5.89, 7.98, 40.93], [-6.72, 6.89, 38.89], [5.89, 7.99, 36.86], [-6.72, 6.88, 34.88], [5.88, 8.0, 32.85], [-6.72, 6.93, 30.92], [3.15, 7.44, 40.93], [4.79, 6.34, 38.89], [3.15, 7.44, 36.86], [4.8, 6.34, 34.88], [3.14, 7.45, 32.89], [4.8, 6.34, 30.84], [0.41, 6.89, 40.93], [2.05, 5.79, 38.89], [0.41, 6.89, 36.86], [2.04, 5.79, 34.86], [0.41, 6.88, 32.83], [2.1, 5.8, 30.85], [-2.33, 6.34, 40.93], [-0.69, 5.24, 38.89], [-2.33, 6.34, 36.86], [-0.68, 5.24, 34.88], [-2.32, 6.32, 32.9], [-0.72, 5.27, 30.81], [2.6, 10.18, 40.93], [4.24, 9.08, 38.89], [2.6, 10.18, 36.86], [4.24, 9.09, 34.86], [2.58, 10.17, 32.84], [4.18, 9.09, 30.85], [-0.14, 9.63, 40.93], [1.5, 8.53, 38.89], [-0.14, 9.63, 36.86], [1.5, 8.54, 34.88], [-0.14, 9.61, 32.81], [1.54, 8.5, 30.77]], "largest_force_eV_per_A": 0.022}, "notes_on_the_results": {"known_limit": "Against measurements of liquid metals on crystals with a gap, this method's works of separation did worse than predicting no change. They are those of ideal, clean faces, and can be many times the measured ones, above all on diamond, SiC and nitrides. "}, "run_times": ["structure search with the learned potential PET-MAD and D3 (158 atoms): 187 s on 16 vCPUs (AMD EPYC).", "r²SCAN+rVV10 potentials and edges of a bulk crystal in our DFT code (8 atoms): 6 s on 16 vCPUs (AMD EPYC).", "HSE06 band edges of a bulk crystal in our DFT code (8 atoms): 19 s on 16 vCPUs (AMD EPYC).", "r²SCAN+rVV10 relaxation of a slab in our DFT code, 3 runs (78 to 158 atoms): 53 to 367 s each on 16 vCPUs (AMD EPYC, Intel Xeon).", "r²SCAN+rVV10 single point of a slab in our DFT code, 3 runs (78 to 158 atoms): 27 to 502 s each on 16 vCPUs (AMD EPYC)."]}